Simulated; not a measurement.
{"material": "amorphous Si₆₁Mg₂₉Ti₁₀ oxynitride with 31% N", "family": "silicate, aluminate and oxynitride glasses", "design": {"Al": 0, "Mg": 29, "Sr": 0, "La": 0, "Y": 0, "Sc": 0, "Ta": 0, "Ti": 10, "nitrogen": 31}, "nominal_atomic_percent": {"Si": 24.59, "Mg": 11.69, "Ti": 4.03, "O": 41.18, "N": 18.5}, "method": "One small cell of this glass, which a learned potential quenched from the melt. r²SCAN in the DFT code relaxed the atoms without spin, in a cell whose volume the potential had set, and HSE06 was run on the result. A gap lies between a cell's highest filled and lowest empty levels at Γ, so tail and defect states count. The formation energy is from the elements' crystals and O₂ and N₂ molecules, with no correction. The quench is many orders of magnitude faster than any real melt's, and the glass has no hydrogen or pores, so a deposited film may be denser or lighter. This composition may crystallise, unmix or lose nitrogen when it is really melted.", "check_against_measurements": "None of these values has been checked against measurements.", "atoms_in_the_cell": {"Mg": 9, "N": 14, "O": 32, "Si": 19, "Ti": 3}, "shows_crystalline_order": false, "formation_energy_ev_per_atom": -2.324, "r2scan_gap_ev": 2.376, "hse06_gap_ev": 3.55, "relaxation": {"converged": true, "steps": 8, "energy_change_ev": -0.162, "largest_force_left_ev_per_angstrom": 0.04}, "structure_from_the_learned_potential": {"cubic_cell_side_angstrom": 9.865, "positions_angstrom": {"Mg": [[0.453, 6.168, 4.459], [9.708, 4.328, 0.068], [8.167, 4.275, 2.97], [3.2, 5.729, 6.311], [8.756, 4.304, 6.058], [5.24, 7.371, 8.238], [3.358, 2.44, 6.465], [1.201, 0.805, 4.002], [2.957, 8.925, 5.172]], "N": [[9.316, 6.348, 6.231], [4.922, 5.71, 4.806], [1.818, 4.449, 0.284], [0.422, 7.391, 2.956], [9.296, 6.979, 9.253], [6.358, 0.782, 5.98], [8.687, 8.984, 6.773], [6.582, 7.456, 6.536], [1.659, 6.511, 8.219], [2.636, 3.829, 2.815], [4.728, 1.996, 8.031], [5.741, 1.511, 0.836], [5.505, 3.585, 3.143], [7.266, 1.131, 8.376]], "O": [[5.117, 8.57, 4.48], [7.407, 4.591, 4.737], [0.007, 4.215, 4.021], [1.797, 8.122, 0.754], [2.111, 5.227, 4.886], [8.072, 7.849, 4.313], [8.086, 0.123, 0.682], [6.619, 6.345, 9.615], [7.914, 7.74, 1.732], [7.598, 3.095, 7.167], [0.928, 2.133, 1.808], [3.971, 7.53, 6.493], [5.388, 3.911, 9.853], [9.808, 1.515, 7.362], [3.839, 0.814, 5.264], [3.025, 6.835, 2.772], [5.147, 5.853, 1.826], [4.07, 6.035, 9.232], [3.27, 2.271, 0.536], [0.978, 9.179, 8.403], [9.294, 0.051, 2.972], [8.407, 5.176, 1.256], [9.584, 4.479, 7.962], [5.974, 9.0, 9.023], [5.357, 3.271, 5.931], [5.829, 0.846, 3.322], [1.755, 2.498, 5.054], [2.998, 4.287, 7.564], [7.779, 2.404, 2.401], [9.026, 2.524, 9.721], [1.25, 9.655, 5.773], [2.348, 9.272, 3.238]], "Si": [[1.016, 7.794, 9.25], [8.08, 6.621, 0.572], [8.895, 8.283, 2.955], [6.102, 2.172, 7.045], [6.091, 2.166, 2.424], [8.214, 7.582, 5.92], [1.898, 7.95, 2.407], [8.576, 2.177, 8.196], [2.176, 3.168, 1.324], [4.706, 2.412, 9.641], [0.003, 6.068, 7.809], [5.282, 0.366, 4.739], [6.668, 0.419, 9.811], [5.274, 7.261, 5.454], [1.611, 3.825, 4.173], [0.287, 9.788, 7.043], [2.592, 5.177, 8.865], [5.329, 5.461, 0.311], [5.851, 4.226, 4.675]], "Ti": [[9.064, 1.386, 1.545], [3.919, 5.279, 3.089], [6.945, 9.44, 7.262]]}}, "structure_relaxed_by_dft": {"cubic_cell_side_angstrom": 9.865, "positions_angstrom": {"Mg": [[0.465, 6.154, 4.474], [9.711, 4.299, 0.065], [8.165, 4.3, 2.971], [3.252, 5.691, 6.305], [8.749, 4.285, 6.076], [5.186, 7.436, 8.236], [3.335, 2.438, 6.491], [1.218, 0.806, 4.034], [2.992, 8.938, 5.15]], "N": [[9.3, 6.356, 6.227], [4.923, 5.71, 4.791], [1.823, 4.462, 0.277], [0.4, 7.374, 2.969], [9.301, 6.97, 9.25], [6.372, 0.787, 5.985], [8.703, 8.993, 6.751], [6.57, 7.484, 6.527], [1.655, 6.519, 8.192], [2.642, 3.874, 2.815], [4.754, 1.998, 8.032], [5.769, 1.535, 0.836], [5.53, 3.599, 3.117], [7.315, 1.04, 8.394]], "O": [[5.084, 8.585, 4.48], [7.411, 4.599, 4.754], [0.006, 4.212, 4.019], [1.799, 8.084, 0.772], [2.096, 5.195, 4.941], [8.034, 7.877, 4.307], [8.071, 0.138, 0.747], [6.617, 6.332, 9.584], [7.906, 7.732, 1.722], [7.595, 3.06, 7.194], [0.922, 2.191, 1.809], [3.963, 7.518, 6.47], [5.374, 3.917, 9.842], [9.821, 1.511, 7.357], [3.848, 0.836, 5.247], [2.975, 6.837, 2.873], [5.063, 5.899, 1.748], [4.08, 6.034, 9.151], [3.29, 2.271, 0.548], [0.961, 9.183, 8.439], [9.32, 0.036, 2.964], [8.403, 5.174, 1.237], [9.59, 4.481, 7.956], [5.969, 8.987, 9.068], [5.358, 3.276, 5.902], [5.879, 0.857, 3.338], [1.743, 2.49, 5.043], [2.971, 4.257, 7.555], [7.811, 2.407, 2.423], [9.023, 2.503, 9.722], [1.28, 9.631, 5.802], [2.33, 9.281, 3.233]], "Si": [[1.019, 7.779, 9.262], [8.07, 6.614, 0.556], [8.879, 8.273, 2.954], [6.09, 2.179, 7.005], [6.11, 2.17, 2.427], [8.2, 7.594, 5.913], [1.874, 7.951, 2.432], [8.578, 2.13, 8.214], [2.198, 3.188, 1.319], [4.718, 2.408, 9.641], [9.857, 6.067, 7.807], [5.3, 0.369, 4.743], [6.667, 0.399, 9.83], [5.273, 7.269, 5.442], [1.609, 3.829, 4.174], [0.301, 9.783, 7.059], [2.573, 5.166, 8.838], [5.313, 5.468, 0.257], [5.856, 4.231, 4.651]], "Ti": [[9.076, 1.377, 1.582], [3.921, 5.316, 3.057], [6.97, 9.443, 7.268]]}}, "run_times": ["a learned potential's quench at 7 K/ps in LAMMPS, 4 melts to a run, 4 runs (399 to 402 atoms): 4,578 to 5,306 s each on 4 vCPUs (AMD EPYC).", "a learned potential's quench of 6 small cells in LAMMPS (77 atoms): 271 s on 4 vCPUs (AMD EPYC).", "r²SCAN relaxation, 6 runs (77 to 82 atoms): 26 to 99 s each on 16 vCPUs (AMD EPYC, Intel Xeon).", "r²SCAN single point, 6 runs (77 to 82 atoms): 6 to 14 s each on 16 vCPUs (AMD EPYC, Intel Xeon).", "HSE06 single point, 6 runs (77 to 82 atoms): 15 to 25 s each on 16 vCPUs (AMD EPYC, Intel Xeon)."]}